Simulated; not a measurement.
{"material": "Pm-3m CoGa(110) on Fm-3m K₂Se(110)", "family": "metals on semiconductors and insulators", "design": {"substrate": "K2Se", "film": "CoGa", "fit": 1}, "method": "One abrupt interface between two stoichiometric slabs in vacuum, at 0 K, with the film strained to the substrate. Each crystal was relaxed beforehand in r²SCAN+rVV10 in VASP. The learned potential PET-MAD ranked its faces and endings, and with D3 chose the arrangement, and but for a ferromagnet set the film's thinning and inner displacements and each slab's far face, which DFT holds as they are. r²SCAN+rVV10 in our DFT code (PAW, 480 eV, dipole correction) relaxed up to 6 Å on each side of the interface, and the same atoms of each slab alone, for up to three pairs of endings. The values are those of the pair with the highest work of separation less what its two cuts cost in the potential. Band edges are those of the unstrained bulk crystals in HSE06, plus any spin–orbit shift from r²SCAN in VASP, lined up by the atoms' potentials in each slab's middle, and followed to the interface along any field there.", "check_against_measurements": {"summary": "The barriers were compared with published measurements on 249 pairs, whatever face was measured and with a pair's two barriers related by its measured gap, and were 0.45 eV off for electrons and 0.53 for holes (root mean square), with the largest misses on wide gaps. Their differences between two substrates under one metal beat predicting none, though for electrons only narrowly without the gaps of over 5 eV, but those between two metals on one substrate didn't: they were 0.44 eV off against 0.38, though 70% of those measured at 0.2 eV or more had the right sign. The works were compared with those of 62 pairs, mostly from liquid drops on ceramics or glass and then raised by 28% (the median by which the solid metals' calculated surface energies exceed their liquids' measured surface tensions), and were 0.76 J/m² too high on average, most of all on nitrides, SiC and diamond, and their differences were worse than predicting none (1.04 against 0.54 J/m²). The dipole is unchecked. Where two metals' barriers were calculated to differ by 0.65 eV or more, the measured difference was typically a third of that, so a ranking of metals is the calculation's, and may not hold in real contacts. The 25 electron barriers that were calculated at 0.6 eV or less, with 1.5 eV or more for holes, were 0.5 eV too low on average. About a fifth of the library was added after this comparison: most of its magnets, ordered alloys and semimetals, every crystal of over 24 atoms, and those with Pr, Nd or a noble gas. Eleven electron barriers with those metals, seven of them Cr's, were then 0.77 eV off, or 0.43 without Cr on BN, which was 2.2 eV too low. Three more were stopped unfinished.", "properties": {"electron barrier": {"bar": "missed, with an error in a change of substrate of 0.63 eV, against a bar of 0.40 and 1.31 for predicting no change", "least_change_taken_as_resolved": "0.65 eV"}, "hole barrier": {"bar": "missed, with an error in a change of substrate of 0.80 eV, against a bar of 0.40 and 1.71 for predicting no change", "least_change_taken_as_resolved": "0.8 eV"}}, "failed": {"a barrier's change between two metals on one substrate": "an error of 0.44 eV, against a bar of 0.40 and 0.38 for predicting no change", "work of separation": "an error in a change of 1.04 J/m², against a bar of 0.45 and 0.54 for predicting no change"}}, "known_limit": "Against measurements of liquid metals on crystals with a gap, this method's works of separation did worse than predicting no change. They are those of ideal, clean faces, and can be many times the measured ones, above all on diamond, SiC and nitrides. Our DFT code often warns that a k-mesh, which is shifted off Γ, lacks the crystal's symmetry. For 107 bulk crystals with that warning, the HSE06 gaps were within 0.1 eV of VASP's. Its effect on the slabs is untested.", "warnings": ["Nothing tests whether the two crystals would react, or whether this interface could be grown. Other faces, endings or oxygen contents can give very different values."], "substrate": {"formula": "K2Se", "space_group": "Fm-3m", "lattice_lengths_A": [7.636, 7.636, 7.636], "face": "(110)", "cells_in_the_ending": 1, "outer_planes_before_relaxing": "K₂Se, K₂Se at 2.7 Å", "hse06_gap_eV": 2.96, "spin_orbit_coupling_included": true, "bare_ionisation_energy_eV": 4.56, "bare_electron_affinity_eV": 1.6}, "film": {"formula": "CoGa", "space_group": "Pm-3m", "lattice_lengths_A": [2.836, 2.836, 2.836], "face": "(110)", "cells_in_the_ending": 1, "outer_planes_before_relaxing": "CoGa, CoGa at 2.0 Å", "bare_work_function_eV": 4.88}, "fit": "4 cells of CoGa(110) on 1 of K₂Se(110), with [001] along [1-10], in 41.2 Å² and 69 atoms; the film is strained by −4.8% and −4.8% in the plane and +3.7% along its normal", "values": {"electron_barrier_eV": 1.28, "hole_barrier_eV": 1.68, "work_of_separation_J_per_m2": 0.73, "shortest_distance_across_A": 2.51, "interface_dipole_eV": 2.01}, "standard_errors": {}, "definitions": {"electron_barrier_eV": "The substrate's conduction edge less the Fermi level.", "hole_barrier_eV": "The Fermi level less the substrate's valence edge.", "work_of_separation_J_per_m2": "The energy to part the interface into two relaxed slabs, with the film still strained.", "shortest_distance_across_A": "The shortest distance between an atom of the substrate and one of the film.", "interface_dipole_eV": "How far joining raises the film's levels against the substrate's, from where a common vacuum level puts them."}, "search": ["the learned potential PET-MAD, with D3's dispersion, relaxed 32 placings, and has a work of separation of 0.75 J/m² for this one", "K₂Se ends, before relaxing and in one cell of its face, in K₂Se, K₂Se at 2.7 Å", "CoGa ends, before relaxing and in one cell of its face, in CoGa, CoGa at 2.0 Å"], "other_endings": [], "bonding": "shortest distance across 2.51 Å (Ga–Se, the film's atom first); contacts within 1.17 times their covalent radii and 0.7 Å of both atoms' shortest: Ga–Se 2.4 per nm² at 2.51 Å, Ga–K 9.7 per nm² at 3.51–3.54 Å, Co–K 9.7 per nm² at 3.52 Å", "structure": {"cell_A": [[5.4, 0.0, 0.0], [0.0, 7.636, 0.0], [0.0, 0.0, 43.2]], "symbols": "K K Se K K Se K K Se K K Se K K Se K K Se K K Se Co Ga Co Ga Co Ga Co Ga Co Ga Co Ga Co Ga Co Ga Co Ga Co Ga Co Ga Co Ga Co Ga Co Ga Co Ga Co Ga Co Ga Co Ga Co Ga Co Ga Co Ga Co Ga Co Ga Co Ga", "substrate_atoms": 21, "positions_from_the_learned_potential_A": [[2.7, 1.77, 6.64], [2.7, 5.87, 6.64], [5.39, 7.63, 6.78], [5.4, 5.72, 9.36], [5.4, 1.92, 9.35], [2.69, 3.82, 9.24], [2.7, 1.91, 12.0], [2.7, 5.73, 12.0], [0.0, 0.0, 12.0], [0.0, 5.73, 14.7], [5.4, 1.91, 14.7], [2.7, 3.82, 14.7], [2.7, 1.91, 17.4], [2.7, 5.73, 17.4], [0.0, 0.0, 17.4], [0.01, 5.66, 20.05], [5.4, 1.97, 20.04], [2.7, 3.82, 20.1], [2.69, 1.9, 22.85], [2.68, 5.74, 22.85], [5.39, 0.0, 22.57], [4.04, 3.83, 36.15], [5.39, 5.73, 36.56], [4.04, 5.73, 34.18], [5.39, 3.82, 34.22], [4.04, 3.82, 32.13], [5.39, 5.73, 32.16], [4.04, 5.73, 30.11], [5.39, 3.82, 30.08], [4.05, 3.82, 28.06], [5.39, 5.75, 28.02], [4.08, 5.77, 26.07], [5.39, 3.82, 25.66], [4.04, 0.01, 36.15], [5.39, 1.92, 36.56], [4.04, 1.91, 34.18], [5.39, 0.0, 34.22], [4.04, 0.01, 32.13], [5.39, 1.91, 32.16], [4.04, 1.92, 30.11], [5.39, 0.01, 30.08], [4.03, 0.0, 28.07], [5.39, 1.9, 28.02], [4.08, 1.88, 26.07], [5.39, 0.01, 25.09], [1.34, 3.83, 36.15], [2.69, 5.73, 36.56], [1.34, 5.73, 34.18], [2.69, 3.82, 34.22], [1.34, 3.82, 32.13], [2.69, 5.73, 32.16], [1.34, 5.73, 30.11], [2.69, 3.82, 30.07], [1.33, 3.82, 28.06], [2.69, 5.73, 28.01], [1.29, 5.77, 26.07], [2.69, 3.82, 25.83], [1.34, 0.01, 36.15], [2.69, 1.92, 36.56], [1.34, 1.91, 34.18], [2.69, 0.0, 34.22], [1.34, 0.01, 32.13], [2.69, 1.91, 32.16], [1.34, 1.92, 30.11], [2.69, 0.01, 30.07], [1.34, 0.0, 28.08], [2.69, 1.92, 28.01], [1.3, 1.88, 26.07], [2.69, 0.01, 25.81]], "relaxed_positions_A": [[2.7, 1.77, 6.64], [2.7, 5.87, 6.64], [5.39, 7.63, 6.78], [5.4, 5.72, 9.36], [5.4, 1.92, 9.35], [2.69, 3.82, 9.24], [2.7, 1.91, 12.0], [2.7, 5.73, 12.0], [0.0, 0.0, 12.0], [0.0, 5.73, 14.7], [5.4, 1.91, 14.7], [2.7, 3.82, 14.7], [2.7, 1.91, 17.4], [2.7, 5.73, 17.4], [0.0, 0.0, 17.4], [0.0, 5.67, 20.04], [5.4, 1.97, 20.03], [2.7, 3.82, 20.11], [2.69, 1.91, 22.85], [2.69, 5.74, 22.85], [5.39, 0.0, 22.56], [4.04, 3.82, 36.19], [5.39, 5.73, 36.6], [4.04, 5.73, 34.21], [5.39, 3.82, 34.25], [4.04, 3.82, 32.17], [5.39, 5.73, 32.2], [4.04, 5.73, 30.12], [5.39, 3.82, 30.09], [4.05, 3.82, 28.06], [5.39, 5.75, 28.03], [4.09, 5.77, 26.08], [5.39, 3.82, 25.66], [4.04, 0.01, 36.19], [5.39, 1.92, 36.6], [4.04, 1.91, 34.21], [5.39, 0.0, 34.25], [4.04, 0.01, 32.17], [5.39, 1.91, 32.2], [4.04, 1.92, 30.12], [5.39, 0.0, 30.1], [4.03, 0.0, 28.08], [5.39, 1.9, 28.03], [4.09, 1.87, 26.08], [5.39, 0.01, 25.07], [1.34, 3.82, 36.19], [2.69, 5.73, 36.6], [1.34, 5.73, 34.21], [2.69, 3.82, 34.25], [1.34, 3.82, 32.17], [2.69, 5.73, 32.2], [1.34, 5.73, 30.12], [2.69, 3.82, 30.09], [1.33, 3.82, 28.06], [2.69, 5.73, 28.02], [1.29, 5.77, 26.08], [2.69, 3.82, 25.82], [1.34, 0.01, 36.19], [2.69, 1.92, 36.6], [1.34, 1.91, 34.21], [2.69, 0.0, 34.25], [1.34, 0.01, 32.17], [2.69, 1.91, 32.2], [1.34, 1.92, 30.12], [2.69, 0.0, 30.09], [1.34, 0.0, 28.08], [2.69, 1.92, 28.02], [1.29, 1.87, 26.08], [2.69, 0.0, 25.81]], "largest_force_eV_per_A": 0.015}, "run_times": ["structure search with the learned potential PET-MAD and D3 (69 atoms): 124 s on 16 vCPUs (AMD EPYC).", "r²SCAN+rVV10 potentials and edges of a bulk crystal in our DFT code (3 atoms): 5 s on 16 vCPUs (AMD EPYC).", "HSE06 band edges of a bulk crystal in our DFT code (3 atoms): 11 s on 16 vCPUs (AMD EPYC).", "r²SCAN+rVV10 relaxation of a slab in our DFT code, 3 runs (21 to 69 atoms): 16 to 101 s each on 16 vCPUs (AMD EPYC).", "r²SCAN+rVV10 single point of a slab in our DFT code, 3 runs (21 to 69 atoms): 23 to 103 s each on 16 vCPUs (AMD EPYC, Intel Xeon)."]}